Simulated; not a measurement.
{"series": "The size of Cr on a site of B in crystals with a gap, at the charge 0", "what_changes": "the host", "about": "These values are gathered from the members' own records, and the series may have further members that aren't given here. A pair of members is compared in the methods that have both. The methods disagree on it if two put it in opposite orders, each by more than any stated margin, and it's otherwise too close to tell if one is within that margin. Signs are counted likewise. A percentage is null where the mean size is within the margin. Agreement between methods doesn't show that they're right.", "quantities": [{"quantity": "the relaxation volume, in Å³", "methods_and_checks": ["Plane-wave PAW DFT, from supercells' stresses, with each method on its own lattice. Against measurements, and as a share of their mean size, HSE06 missed the volumes of 12 dopants in Si, Ge, GaAs and diamond by 20% on average, the pressure shifts of 16 levels in Si, Ge, GaAs and InP by 19%, and the traceless dipoles of 6 defects in Si and diamond by 26%, with every clear sign right. Most of those levels' shifts are largely the band's own. No other host was checked, and so no oxide or nitride."], "members": [{"member": "zinc-blende BAs", "HSE06": 16.0, "DD-r²SCAN": 16.0, "r²SCAN": 15.8}, {"member": "zinc-blende BN", "HSE06": 10.3, "DD-r²SCAN": 10.4, "r²SCAN": 10.4}], "agreement": {"margin": 0.7, "all methods": {"on_each_member's_sign": {"agree": 2, "disagree": 0}, "on_each_pair's_order": {"agree": 1, "disagree": 0}}, "DD-r²SCAN against HSE06": {"on_each_member's_sign": {"agree": 2, "disagree": 0}, "on_each_pair's_order": {"agree": 1, "disagree": 0}, "mean_difference": 0.05, "mean_absolute_difference_as_percent_of_the_mean_size": 0.4, "mean_absolute_difference_in_changes_between_members_as_percent_of_their_mean_size": 1.8}, "r²SCAN against HSE06": {"on_each_member's_sign": {"agree": 2, "disagree": 0}, "on_each_pair's_order": {"agree": 1, "disagree": 0}, "mean_difference": -0.05, "mean_absolute_difference_as_percent_of_the_mean_size": 1.1, "mean_absolute_difference_in_changes_between_members_as_percent_of_their_mean_size": 5.3}}}]}